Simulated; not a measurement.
{"property": "wetting of a surface by a metal: the energies of its first pseudomorphic layers", "metal": "W", "substrate": "Pt(100)", "series": ["Whole layers on Pt(100), by the metal", "Whole layers of W, by the substrate"], "slab": "The slab was cut from the bulk crystal, and its lowest 2 atoms are held. Its cell has 9 atoms.", "method": "Plane-wave PAW DFT, with a dipole correction, a 17×17 k-mesh and 0.15 eV of Gaussian smearing, from which the energies are extrapolated to none. r²SCAN+rVV10 (cutoff 570 eV) chose the structures. PBEsol (420 eV), rev-vdW-DF2 (420 eV) and RPBE (420 eV) relaxed those again wherever they give a value, with no wider search. Each of these has its own lattice constant. In the DFT code each final energy had a search for lower electronic states with collinear spins, which doesn't try every magnetic order. There is no spin–orbit, zero-point or thermal term, and no vibrations were calculated. The free atom is in each method's lowest state, which needn't be the real atom's.", "search": "Each layer has one atom in the face's smallest cell. It was relaxed from each deep hollow of the best stack so far. Each method then relaxed the best again from a shifted start with no symmetry, while the other places may be saddles. The buried layer began as the first, with its atom and the substrate's top one swapped. The face's smallest cell allows nothing with a longer period, such as a slightly denser or looser layer, a dislocation, a ripple, or an alloy or antiferromagnetic order within a layer, any of which could lie lower. The clean face is unreconstructed too, which favours wetting where the real one reconstructs.", "definitions": "A layer's energy is the best stack's with it less the best without it, for each atom, over the unstrained bulk metal. If the first is negative, a whole layer is lower than large islands on this bare surface, so the metal wets it in equilibrium. If it's positive, this pseudomorphic layer alone doesn't wet.", "known_errors": "This method missed our own mark against measurements. In r²SCAN+rVV10 the first layer's sign gave the observed growth in 29 of 35 pairs, and wrongly said 'wets' in 1 and 'does not wet' in 5, while guessing that metals alone are wetted gets 29. Most of the latter misses are cobalt's. Real growth needn't be in equilibrium, and no nitride or carbide was among those pairs. On twelve of their own faces, metals' layers, which should be zero, were within 0.04 eV of it (about 1% of their cohesive energies). The smallest cell can hold a layer that isn't stable. Growing a stack layer by layer can miss a lower one. ", "layers'_energies_over_the_bulk_metal_eV": {"layer 1": {"r²SCAN+rVV10": 0.71, "PBEsol": 0.63, "rev-vdW-DF2": 0.66, "RPBE": 0.77}, "layer 2": {"r²SCAN+rVV10": 0.02, "PBEsol": 0.01, "rev-vdW-DF2": -0.01, "RPBE": -0.01}, "layer 3": {"r²SCAN+rVV10": 0.56, "PBEsol": 0.52, "rev-vdW-DF2": 0.52, "RPBE": 0.51}}, "agreement_on_the_sign": {"layer 1": "all 4 methods agree", "layer 2": "too close to tell, as a value is within 0.04 eV of zero", "layer 3": "all 4 methods agree"}, "first_layer's_change_of_the_surface_energy_J_per_m2": {"r²SCAN+rVV10": 1.47, "PBEsol": 1.32, "rev-vdW-DF2": 1.35, "RPBE": 1.54}, "first_layer's_binding_against_free_atoms_eV": {"r²SCAN+rVV10": 7.64, "PBEsol": 8.51, "rev-vdW-DF2": 8.07, "RPBE": 6.89}, "first_layer_buried_under_the_substrate's_top_layer_over_lying_on_it_eV": {"r²SCAN+rVV10": -1.8, "PBEsol": -1.78, "rev-vdW-DF2": -1.77, "RPBE": -1.82}, "free_atom's_unpaired_electrons": {"r²SCAN+rVV10": 6.0, "PBEsol": 6.0, "rev-vdW-DF2": 6.0, "RPBE": 6.0}, "bulk_metal_cohesive_energy_eV": {"r²SCAN+rVV10": 8.35, "PBEsol": 9.14, "rev-vdW-DF2": 8.73, "RPBE": 7.65}, "in_r²SCAN+rVV10": {"surface_cell_ang": [[2.776, 0.0], [0.0, 2.776]], "bulk_metal": "bcc, with a = 3.162 Å", "principal_strains_of_the_layers_percent": {"against its own bcc (100)": [-12.2, -12.2], "against fcc (100) at the same volume per atom": [-1.4, -1.4]}, "clean_slab": {"work_function_eV": 5.81}, "with 1 layer": {"neighbours_beneath_from_the_first_layer_up": ["4 Pt at 2.70 Å, and straight above Pt at a depth of 3.94 Å"], "bader_charges_from_the_first_layer_up_e": [0.5], "Hirshfeld_moments_from_the_first_layer_up_muB": [0.0], "top_layer's_d_band_centre_within_-10_to_8_eV_of_the_Fermi_level_eV": -0.17, "work_function_eV": 5.29, "atoms_ang": ["Pt 0.000 0.000 2.000", "Pt 1.388 1.388 3.963", "Pt -0.001 -0.001 5.912", "Pt 1.387 1.387 7.872", "Pt -0.001 -0.001 9.836", "Pt 1.387 1.387 11.793", "Pt 0.000 0.000 13.754", "Pt 1.388 1.388 15.729", "Pt 0.000 0.000 17.812", "W 1.388 1.388 19.670"]}, "with 2 layers": {"neighbours_beneath_from_the_first_layer_up": ["1 Pt at 2.68 Å, 2 Pt at 2.72 Å and 1 Pt at 2.75 Å, and straight above Pt at a depth of 3.96 Å", "1 W at 2.56 Å and 2 W at 2.94 Å"], "bader_charges_from_the_first_layer_up_e": [0.64, -0.08], "Hirshfeld_moments_from_the_first_layer_up_muB": [0.0, 0.0], "top_layer's_d_band_centre_within_-10_to_8_eV_of_the_Fermi_level_eV": 0.05, "work_function_eV": 4.87, "atoms_ang": ["Pt 0.000 0.000 2.000", "Pt 1.388 1.388 3.963", "Pt 0.000 -0.001 5.915", "Pt 1.387 1.385 7.879", "Pt -0.001 -0.004 9.845", "Pt 1.387 1.383 11.804", "Pt -0.001 -0.006 13.766", "Pt 1.387 1.380 15.745", "Pt -0.008 -0.015 17.832", "W 1.347 1.340 19.708", "W 3.107 3.099 21.828"]}, "with 3 layers": {"neighbours_beneath_from_the_first_layer_up": ["3 Pt at 2.71 Å and 1 Pt at 2.72 Å, and straight above Pt at a depth of 3.96 Å", "1 W at 2.80 Å, 2 W at 2.93 Å and 1 W at 3.06 Å", "1 W at 2.59 Å and 2 W at 2.93 Å"], "bader_charges_from_the_first_layer_up_e": [0.51, 0.15, -0.1], "Hirshfeld_moments_from_the_first_layer_up_muB": [0.0, 0.0, 0.0], "top_layer's_d_band_centre_within_-10_to_8_eV_of_the_Fermi_level_eV": 0.02, "work_function_eV": 4.84, "atoms_ang": ["Pt 0.000 0.000 2.000", "Pt 1.388 1.388 3.963", "Pt 0.000 0.000 5.915", "Pt 1.388 1.388 7.879", "Pt 0.000 0.000 9.845", "Pt 1.389 1.389 11.805", "Pt 0.001 0.001 13.766", "Pt 1.388 1.388 15.746", "Pt -0.004 -0.004 17.833", "W 1.389 1.389 19.704", "W 2.640 2.640 21.872", "W 3.694 3.694 23.994"]}, "with the buried layer": {"top_atoms_ang": ["Pt -0.001 -0.001 13.768", "Pt 1.387 1.387 15.848", "W -0.001 -0.001 17.743", "Pt 1.387 1.387 19.577"]}}, "run_times": ["r²SCAN+rVV10 relaxation of a bulk metal in the DFT code, 2 runs (1 atoms): 10 to 11 s each on 8 vCPUs (AMD EPYC).", "r²SCAN+rVV10 relaxation of a clean slab (9 atoms): 249 s on 16 vCPUs (AMD EPYC).", "r²SCAN+rVV10 relaxation of whole layers, with the search for lower states, in the DFT code, 6 runs (10 to 12 atoms): 438 to 2,669 s each on 8 vCPUs (AMD EPYC, Intel Xeon).", "r²SCAN+rVV10 relaxation of whole layers from a shifted start, with no symmetry, in the DFT code, 8 runs (10 to 12 atoms): 90 to 957 s each on 8 vCPUs (AMD EPYC).", "PBEsol relaxation of a bulk metal in the DFT code, 2 runs (1 atoms): 7 to 8 s each on 8 vCPUs (AMD EPYC).", "PBEsol relaxation of a clean slab (9 atoms): 7 s on 16 vCPUs (AMD EPYC).", "PBEsol relaxation of whole layers, with the search for lower states, in the DFT code, 4 runs (10 to 12 atoms): 65 to 186 s each on 8 vCPUs (AMD EPYC).", "PBEsol relaxation of whole layers from a shifted start, with no symmetry, in the DFT code, 4 runs (10 to 12 atoms): 34 to 110 s each on 8 vCPUs (AMD EPYC).", "rev-vdW-DF2 relaxation of a bulk metal in the DFT code, 2 runs (1 atoms): 9 to 12 s each on 8 vCPUs (AMD EPYC).", "rev-vdW-DF2 relaxation of a clean slab (9 atoms): 7 s on 16 vCPUs (AMD EPYC).", "rev-vdW-DF2 relaxation of whole layers, with the search for lower states, in the DFT code, 4 runs (10 to 12 atoms): 72 to 200 s each on 8 vCPUs (AMD EPYC).", "rev-vdW-DF2 relaxation of whole layers from a shifted start, with no symmetry, in the DFT code, 4 runs (10 to 12 atoms): 37 to 117 s each on 8 vCPUs (AMD EPYC).", "RPBE relaxation of a bulk metal in the DFT code, 2 runs (1 atoms): 7 to 8 s each on 8 vCPUs (AMD EPYC).", "RPBE relaxation of a clean slab (9 atoms): 8 s on 16 vCPUs (AMD EPYC).", "RPBE relaxation of whole layers, with the search for lower states, in the DFT code, 4 runs (10 to 12 atoms): 106 to 179 s each on 8 vCPUs (AMD EPYC).", "RPBE relaxation of whole layers from a shifted start, with no symmetry, in the DFT code, 4 runs (10 to 12 atoms): 37 to 109 s each on 8 vCPUs (AMD EPYC).", "r²SCAN+rVV10 single point of a clean slab, with the search for lower states, in the DFT code (9 atoms): 249 s on 16 vCPUs (AMD EPYC).", "r²SCAN+rVV10 states of a free atom in the DFT code (1 atoms): 43 s on 8 vCPUs (AMD EPYC).", "PBEsol single point of a clean slab, with the search for lower states, in the DFT code (9 atoms): 45 s on 16 vCPUs (AMD EPYC).", "PBEsol states of a free atom in the DFT code (1 atoms): 13 s on 8 vCPUs (AMD EPYC).", "rev-vdW-DF2 single point of a clean slab, with the search for lower states, in the DFT code (9 atoms): 49 s on 16 vCPUs (AMD EPYC).", "rev-vdW-DF2 states of a free atom in the DFT code (1 atoms): 30 s on 8 vCPUs (AMD EPYC).", "RPBE single point of a clean slab, with the search for lower states, in the DFT code (9 atoms): 49 s on 16 vCPUs (AMD EPYC).", "RPBE states of a free atom in the DFT code (1 atoms): 13 s on 8 vCPUs (AMD EPYC)."]}